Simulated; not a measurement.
{"formula": "Li3AuO2", "space_group": "P4_2/mnm", "property": "Bader charges", "method": {"name": "r²SCAN, with Bader's analysis of the density", "program": "our DFT code", "known_error": "In our tests on over 100 crystals, our DFT code's and VASP's mean charges of an element differed by 0.01 e in the median, and by about 0.3 e at most, in perchlorates, where our DFT code's match a calculation with all the electrons."}, "notes": ["A Bader charge is not an oxidation state: in a salt it's usually smaller, and in an alloy it also counts how the atoms share the space.", "Our own script averages the atoms' charges, and gives any maximum of the density on a bond between two like atoms of a non-metal or metalloid to those atoms.", "The values leave out spin–orbit coupling.", "The remaining notes are on the crystal's structure and ground state.", "In our tests on compounds of Rh, Ir, Pd, Pt or Au with oxygen or a halogen, the gap in r²SCAN was typically 30 to 50% narrower than HSE06's, which may itself be too wide.", "With spin–orbit coupling a gap in r²SCAN is usually too narrow, so it needn't be nearer the real one than the gap without."], "values": {"mean_charges_e": {"Li": 0.89, "Au": 0.12, "O": -1.39}, "mean_basin_volumes_Å3": {"Li": 3.1, "Au": 30.5, "O": 15.8}}, "structure": {"cell": {"a": 8.7, "c": 3.782}, "sites": [["Li", "4f", 0.187, 0.187, 0], ["Li", "8i", 0.1401, 0.5115, 0], ["Au", "4g", 0.1447, 0.8553, 0], ["O", "8i", 0.0159, 0.3117, 0]], "relaxed_in": "r²SCAN", "starting_structure": "a guess, made by putting other elements into another crystal's structure, and relaxing or resizing it with learned potentials"}, "ground_state": {"method": "r²SCAN", "program": "our DFT code", "energy_above_hull_meV_per_atom": 57, "magnetic_order": "none"}, "run_times": {"this_property": ["Our DFT code, r²SCAN single point with Bader charges (24 atoms, 126 k-points): 31 s on 4 vCPUs (Intel Xeon)."]}}